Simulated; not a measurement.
{"reaction": "Rh(acac)(cod) + Al(C2H5)3 → Rh(C2H5)(cod) + Al(C2H5)2(acac)", "what": "Exchange of ligands in the gas: acac on Rh changes places with C2H5 on the Al of Al(C2H5)3.", "abbreviations": {"acac": "acetylacetonate, C5H7O2", "cod": "1,5-cyclooctadiene, C8H12"}, "about": "One reaction of two uncharged molecules in the gas. The first is a precursor for atomic layer or chemical vapour deposition, a fragment of one or the product of its earlier exchanges, and the other a co-reactant, etchant, by-product or radical that it may meet. Such reactions run where doses overlap, and are only analogues of those on a surface. The reaction was listed by rule, so the same pair may react faster in another way, and its molecules may never have been made. Each is taken as a monomer, though some, such as BH3 and many of Al's, dimerise. Formulas show which atoms are joined, and no multiple bonds.", "method": {"program": "PySCF 2.15.1, in Gaussian basis sets with density fitting. Elements beyond Kr have scalar-relativistic core potentials, and lighter ones no relativity.", "search": "The learned potential OrbMol-v2 searched each molecule's shapes, conformers and spins. It sought the path from random guesses with the bonds half made, and by drawing the free molecules together, and followed each saddle down on both sides. Isomers of one complex are taken to interconvert freely.", "structures": "The lowest few forms of each molecule and the lowest path's saddles were relaxed in ωB97X-D3(BJ), in def2-TZVP with def2-SVP on C and H. So were that path's intermediates, and the reactants' complex and the deepest one where the potential binds them by over 34 kJ/mol, in one whole spin. That functional also gave the harmonic vibrations (by finite differences), the dipoles, the Mayer bond orders and the Hirshfeld charges, whose free atoms are spherical, spin-restricted Hartree–Fock ones.", "energies": "Single points on those structures in def2-TZVPD, with no counterpoise correction. ωB97M-V is the main method, and each molecule has the spin that is lowest in it. Open shells are unrestricted, and so is a singlet saddle, pair's complex or molecule with a partly filled d shell, where ωB97X-D3(BJ) finds that lower. Those states were tested for stability only in that functional, from which the others start. The d⁰ molecules of Cr, Ru and Os were tested too, unless a doubt says otherwise, but are taken as open shells only where all four functionals prefer that by 8 kJ/mol or more, since exact exchange favours it. Other singlet molecules are restricted and untested. r²SCAN has no exact exchange, and usually puts barriers too low. Spin–orbit coupling is left out, but for the levels of free O, OH and halogen atoms, which are from separate first-order PBE0 runs in our DFT code.", "thermal_terms": "Ideal gases at 1 bar, of rigid rotors with unscaled harmonic vibrations, each in one conformer. The entropy of modes under about 100 cm⁻¹ is damped by Grimme's formula. All the methods share these terms."}, "known_errors": ["Against measurements on small molecules, ωB97M-V missed three of our five marks. Its reaction enthalpies are off by 7 kJ/mol on average (8%) in 27 cases with no transition metal, which passed, and by 20 (24%) in 14 with one, which missed. Its 16 rates of abstraction are off threefold on average, which passed. Its 12 other rates are off twentyfold, and their changes between like cases by 106%, which missed. The worst are its only two of transition metals: Ti(NMe2)4 with NH3 is ten million times too slow, for no known reason, and Fe(CO)4 with H2, which changes spin, 20,000 times too fast. Its 20 activation energies are off by 7 kJ/mol (42%), which missed. In that order CCSD(T), which lacks that Ti case, is off by 6%, 16%, elevenfold, eightfold and 21%. Four more cases have no calculated rate. Nearly all the rates are of silanes and germanes, and none is of Mo, W, Ru, Rh or Ir, nor of an exchange between centres, a silylation, an addition to an oxo or a transfer of O.", "In 47 random cases with a rate, most of them small, a separate search from other random starts gave one over ten times higher in 1 (2%), by 300,000 times, and over ten times lower in 2.", "DFT refines only the potential's lowest saddle for a stage, unless that fails. "], "molecules": {"Rh(acac)(cod)": {"spin": "singlet", "reacting_bonds": ["Rh–O 2.05 Å, order 0.35; summed over that group's 2 donor atoms, 0.70"], "charges_e": ["Rh +0.34"], "dipole_D": 0.47, "symmetry_number": 2}, "Al(C2H5)3": {"spin": "singlet", "reacting_bonds": ["Al–C 1.96 Å, order 1.03"], "charges_e": ["Al +0.57"], "dipole_D": 0.0, "symmetry_number": 3}, "Rh(C2H5)(cod)": {"spin": "singlet", "reacting_bonds": ["Rh–C 2.03 Å, order 0.84"], "charges_e": ["Rh +0.25"], "dipole_D": 0.71, "symmetry_number": 1}, "Al(C2H5)2(acac)": {"spin": "singlet", "reacting_bonds": ["Al–O 1.85 Å, order 0.67; summed over that group's 2 donor atoms, 1.35"], "charges_e": ["Al +0.49"], "dipole_D": 4.34, "symmetry_number": 2}}, "reaction_enthalpy_at_298_K_kJ_mol": {"ωB97M-V": -93.7, "PW6B95-D3(BJ)": -99.9, "PBE0-D3(BJ)": -95.9, "r²SCAN-D4": -96.8, "range": "6.2 kJ/mol, 6% of their mean size", "signs": "agree"}, "of_which_zero_point_kJ_mol": -1.8, "reaction_entropy_at_298_K_J_mol_K": -4.8, "ωB97M-V_reaction_free_energy_at_1_bar_kJ_mol": {"100 °C": -92.4, "200 °C": -92.5, "300 °C": -92.8, "400 °C": -93.2}, "paths": [{"whole_spin": "singlet", "tries": 172, "path": "The lowest found, which DFT didn't confirm whole, so it has no rate. A lower one may exist.", "stages": [{"no_saddle_in_DFT": "The potential has one between the reactants' complex and an intermediate with both the old and the new bonds. Its run crashed, or ran out of time or memory."}, {"saddle_between": "an intermediate with both the old and the new bonds and the products' complex, by descents on the potential, whose saddle is like this one", "imaginary_mode_cm-1": "59i", "enthalpy_over_the_free_reactants_at_298_K_kJ_mol": {"ωB97M-V": -98.7, "PW6B95-D3(BJ)": -108.3, "PBE0-D3(BJ)": -93.2, "r²SCAN-D4": -97.0, "range": "15.1 kJ/mol, 15% of their mean size", "signs": "agree"}, "of_which_zero_point_kJ_mol": 9.3, "entropy_at_298_K_J_mol_K": -227.5, "parting": ["Rh–O 2.10 Å, order 0.23", "Al–C 2.44 Å, order 0.27"], "forming": ["Rh–C 2.09 Å, order 0.79", "Al–O 1.88 Å, order 0.67; summed over that group's 2 donor atoms, 0.79"], "other_bonds_between_the_two": ["Rh–Al 2.56 Å, order 0.28"], "charge_on_the_first_reactants_atoms_e": 0.23, "structure_Å": "Rh 0.00 0.00 0.00; C -1.73 -1.31 4.66; H -1.26 -2.08 5.29; H -2.56 -1.76 4.10; H -2.15 -0.51 5.29; C -0.76 -0.70 3.67; O -1.26 0.19 2.91; C 0.57 -1.14 3.63; H 0.89 -1.85 4.39; C 1.51 -0.75 2.66; C 2.93 -1.24 2.75; H 3.09 -1.95 3.57; H 3.21 -1.72 1.79; H 3.59 -0.37 2.88; O 1.26 0.02 1.68; C -0.97 0.01 -1.85; H -0.58 0.85 -2.43; C -1.89 0.33 -0.83; H -2.14 1.39 -0.71; C -2.90 -0.60 -0.21; H -3.81 -0.65 -0.84; H -3.21 -0.16 0.75; C -2.36 -2.02 0.04; H -2.95 -2.49 0.84; H -2.48 -2.65 -0.84; C -0.90 -2.00 0.46; H -0.70 -2.12 1.53; C 0.18 -2.16 -0.39; H 1.14 -2.43 0.07; C 0.11 -2.30 -1.90; H -0.11 -3.35 -2.17; H 1.12 -2.08 -2.29; C -0.90 -1.34 -2.55; H -1.90 -1.79 -2.59; H -0.61 -1.18 -3.60; Al -0.51 1.60 1.93; C 0.73 2.51 3.19; H 0.89 1.81 4.04; H 0.18 3.36 3.63; C 2.10 3.00 2.71; H 2.69 2.18 2.25; H 2.00 3.78 1.93; H 2.72 3.44 3.51; C 0.50 2.02 -0.25; H 0.61 2.76 0.56; H -0.18 2.49 -0.97; C 1.90 1.86 -0.86; H 2.33 2.83 -1.17; H 1.89 1.21 -1.75; H 2.61 1.41 -0.14; C -2.16 2.67 1.66; H -2.98 2.11 1.20; H -2.49 2.84 2.71; C -1.98 4.03 0.98; H -1.14 4.60 1.40; H -2.87 4.68 1.06; H -1.77 3.92 -0.10"}], "lowest_complexes_found": [{"what": "the products' complex", "enthalpy_over_the_free_reactants_at_298_K_kJ_mol": {"ωB97M-V": -182.4, "PW6B95-D3(BJ)": -187.3, "PBE0-D3(BJ)": -177.4, "r²SCAN-D4": -180.6, "range": "9.9 kJ/mol, 5% of their mean size", "signs": "agree"}, "entropy_at_298_K_J_mol_K": -223.5, "parting": ["Rh–O 3.33 Å, order 0.00", "Al–C 2.42 Å, order 0.27"], "forming": ["Rh–C 2.12 Å, order 0.74", "Al–O 1.88 Å, order 0.67; summed over that group's 2 donor atoms, 1.31"], "other_bonds_between_the_two": ["Rh–Al 2.38 Å, order 0.51", "Rh–C 2.12 Å, order 0.68"], "charge_on_the_first_reactants_atoms_e": 0.14}, {"what": "an intermediate with both the old and the new bonds", "enthalpy_over_the_free_reactants_at_298_K_kJ_mol": {"ωB97M-V": -96.9, "PW6B95-D3(BJ)": -104.5, "PBE0-D3(BJ)": -91.8, "r²SCAN-D4": -95.4, "range": "12.7 kJ/mol, 13% of their mean size", "signs": "agree"}, "entropy_at_298_K_J_mol_K": -210.2, "parting": ["Rh–O 2.09 Å, order 0.28", "Al–C 2.39 Å, order 0.31"], "forming": ["Rh–C 2.11 Å, order 0.76", "Al–O 1.85 Å, order 0.68"], "other_bonds_between_the_two": ["Rh–Al 2.55 Å, order 0.32"], "charge_on_the_first_reactants_atoms_e": 0.21}, {"what": "the reactants' complex", "enthalpy_over_the_free_reactants_at_298_K_kJ_mol": {"ωB97M-V": -82.2, "PW6B95-D3(BJ)": -77.3, "PBE0-D3(BJ)": -71.4, "r²SCAN-D4": -70.0, "range": "12.2 kJ/mol, 16% of their mean size", "signs": "agree"}, "entropy_at_298_K_J_mol_K": -200.9, "parting": ["Rh–O 2.10 Å, order 0.31; summed over that group's 2 donor atoms, 0.52", "Al–C 1.99 Å, order 1.00"], "forming": ["Rh–C 3.13 Å, order 0.07", "Al–O 1.96 Å, order 0.41"], "charge_on_the_first_reactants_atoms_e": 0.35}]}], "run_times": ["search over shapes, conformers and spins, with the learned potential OrbMol-v2, 3 runs (28 to 35 atoms): 95 to 163 s each on 16 vCPUs (AMD EPYC, Intel Xeon).", "ωB97X-D3(BJ) relaxations and vibrations, and single points in four functionals, in PySCF, 2 runs (29 to 35 atoms): 1,749 to 6,096 s each on 16 vCPUs (AMD EPYC).", "search over shapes, conformers and spins, with the learned potential OrbMol-v2 (22 atoms): 98 s on 4 vCPUs (AMD EPYC).", "ωB97X-D3(BJ) relaxations and vibrations, and single points in four functionals, in PySCF, 2 runs (22 to 28 atoms): 856 to 3,339 s each on 8 vCPUs (AMD EPYC).", "search for a reaction's path, with the learned potential OrbMol-v2 (57 atoms): 11,361 s on 16 vCPUs (AMD EPYC).", "a saddle search in PySCF, with no result as it passed its time limit: 60,004 s on 32 vCPUs (AMD EPYC).", "a saddle search in PySCF, with no result as it passed its time limit: 60,004 s on 60 vCPUs (Intel Xeon).", "ωB97X-D3(BJ) saddle search and vibrations, and single points in four functionals, in PySCF (57 atoms): 47,720 s on 32 vCPUs (AMD EPYC).", "ωB97X-D3(BJ) relaxation of a complex, its vibrations, and single points in four functionals, in PySCF, 3 runs (57 atoms): 25,639 to 43,356 s each on 32 vCPUs (AMD EPYC)."]}